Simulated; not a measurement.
{"film": "amorphous In–Ga–Zn oxide (In:Ga:Zn = 2:3:1)", "defect": "one Cl in place of an O", "series": "Cl atoms in place of O in amorphous In–Ga–Zn oxide (In:Ga:Zn = 2:3:1), from site to site", "method": "Plane-wave PAW DFT in our DFT code, at the one k-point (¼, ¼, ¼) and at the film's own fixed lattice. r²SCAN found the structures, with the middle of a smooth cutoff at 330 eV in the searches and then at 540 eV. HSE06, DD-PBE0 and HISS are single points at those structures, at 510 eV. DD-PBE0 has 1/ε∞ = 0.282 of exact exchange, by the film's calculated ε∞, and HISS is a double range-separated hybrid. An even number of electrons was relaxed without spin, and then tested for a lower magnetic state in r²SCAN, but not in the hybrids. \"HSE06, relaxed\" is no single point, but has each structure converged again in HSE06. At each charge DFT relaxed starting structures about the site. Where a first round of those gave a form of the wanted sort, with an even number of electrons, a learned potential proposed more. The lowest form of that sort was taken, which needn't be the lowest in the cell. Where hops were searched, it then settled, step by step, into any lower minimum that it reaches with its charge kept, either over less than 0.2 eV or, if that minimum is no hop away, by a way no higher than its lowest hop. The film wasn't annealed about it. At +1 it's the ion Cl⁻ at the chosen O's site, or within 2.5 Å of it. At −1, r²SCAN searched for a form that traps two further electrons on metals, of which one lies within 4.2 Å of that site or of the ion. Where there is none, or the level (+1/−1) lies over the conduction edge, it's a shallow donor as far as this search shows, and any such trap is at most metastable. Its starts had the ion at or beside its site, so that form and level are for an ion that has had no time to diffuse away. Parting into a neutral vacancy and a distant ion is often lower, and is estimated apart, where both were calculated. That adds the vacancy's formation energy to that of the added ion that is its cell's lowest in r²SCAN, with no interaction or barrier. Charge 0 wasn't searched, since all three traps of one electron that we tested gave it to the band in a larger cell. A hop moves the defect by over 1.5 Å, or changes which anions are bonded to each other. It keeps its charge all the way, and in r²SCAN has a barrier back of at least 0.15 eV. Ways on which the charge leaves for a band weren't aimed at, and don't count. A move of under 2.5 Å counts only if the ion both loses a metal and gains one. Changing places with an O was hardly searched. A hop may only cross the void that it's in, and leaving that can take several times as much, so the lowest doesn't show how mobile it is. Its hops were aimed at places between the film's atoms. Most leave its own site vacant, though an O may move in. Those by way of a second vacancy, which may be far lower, weren't searched. A hop's barrier is r²SCAN's highest saddle over the start, with no zero-point energy or correction for images. Where it has several, those within 0.1 eV of that one were tested too, and some lower ones, as where its prefactor is large. Its rate adds the waiting time over any of them that lengthens the wait by a quarter or more in some method. An untested one may still be the slowest. A rate is along that one way, and counts no time in any minimum but the start. A hop's end may fall further. A single hop may be undone, so these aren't the activation energies of diffusion. Climbing-image nudged elastic bands (NEBs) ran towards the likeliest neighbouring minima. A saddle was sought at each hump, and any that converged was relaxed down both sides, until saddles, or NEBs with no hump, joined the two ends, or a few rounds had run. The lowest hops found are given, with each sort of end in turn. Rates are from harmonic transition-state theory with quantum modes and no thermal expansion, times Skodje and Truhlar's tunnelling factor for a parabolic barrier. A prefactor is one saddle's rate divided by exp(−barrier/kT), so it includes the zero-point energy, which the barrier leaves out. Every method's rate has r²SCAN's prefactor, in which any other mode within 15 cm⁻¹ of zero counts as 15. The modes are the whole cell's, at the lower cutoff. Structures and charges are r²SCAN's. A way that was still unjoined after a few rounds of NEBs was dropped, unless those put it under every joined hop, in which case more were run. In, Ga and Zn count as bonded to O, F or N within 2.65, 2.35 and 2.5 Å, and to Cl within 0.35 more. Two anions are bonded within 2.1 Å, or 2.3 with Cl. A metal's count of O leaves out an added O₂. Its bond to O is broken or made if it passes that length by 0.15 Å on both sides.", "film's_making": "The film is modelled by 8 cubic, periodic and stoichiometric cells of 174 atoms, with no surface and no hydrogen of their own. A learned potential cooled each from a melt, at 10 K/ps from 1,900 to 700 K, at no pressure. r²SCAN relaxed the cells to zero pressure, though a cube keeps a shear stress of about 1 GPa, and aged them: it put a vacancy (neutral, and +2) or a proton at each O, or a hydride beside each metal atom, relaxed, undid that and relaxed again, and kept any form that was over 0.04 eV lower with no O–O or metal–metal bond. A wider search can still find lower ones. A sputtered or ALD film isn't made so, and its structure may differ.", "known_errors": "At 14 sites of seven such defects in two compositions, r²SCAN's search was repeated with about twice the starts and paths. Two, of F and Cl in an O's place, found lower starts and hadn't ended. Of the others' 14 lowest barriers, eight stayed within 0.05 eV, and six fell, by 3 to 23%, so a lower hop is often missed. Converged again in cells four times as large, in r²SCAN at the lower cutoff, 13 barriers moved by 0.06 eV (root mean square; 4% of their mean), and one of them by about 20%. Another, which moves 26 atoms, didn't converge there. At the same structures, 94 r²SCAN barriers, none of them O₂'s, differed in VASP by 0.05 eV (root mean square; 4% of their mean), and the oxide ion's by 9%. Against the RPA at the same structures, 131 barriers of F, Cl, N₂ and the oxide ion differed by 8% in r²SCAN, 4% in HSE06, 5% in DD-PBE0 and 14% in HISS (root mean squares, over their mean of 1.3 eV). These defects' prefactors weren't tested, and nor was the harmonic approximation.", "lab_check": "We know of no measured barrier or rate that is surely this defect's, so these values are unchecked.", "cell": {"atoms": "In24 Ga36 Zn12 O102", "side_Å": 13.13, "film's_density_g/cm³": 5.81}, "site": "cell 6, site 72 (InGa2), an O that was chosen at random, apart from its cell's others", "charges": [{"charge": "+1", "start": {"it_is": "a chloride ion", "its_anions": [{"atom": "Cl", "its_metals_(and_how_many_O_each_has)": "Ga at 2.34 Å (3 O), Ga at 2.63 Å (4 O), In at 2.64 Å (5 O)", "Bader_charge_e": -0.64}]}, "search": "18 relaxations at neighbouring places, 8 NEBs and 10 saddles, some of which may be the same", "hops": [{"hop": "Cl moves to another place", "its_move_Å": 5.73, "its_metals": {"kept": "none", "lost": "InGa2", "gained": "InZn"}, "from_its_site_at_the_start_and_the_end_Å": [0.7, 5.1], "an_O_ends_within_1_Å_of_where_it_was": false, "saddles_on_the_way": 2, "film's_change": {"furthest_move": "Cl by 5.73 Å", "move_over_0.5_Å": "1 Cl and 2 O", "bonds_broken": "3 In–O", "bonds_made": "1 In–O and 1 Ga–O"}, "saddle": {"its_unstable_mode_moves_most": "Cl", "its_anions": [{"atom": "Cl", "its_metals_(and_how_many_O_each_has)": "Zn at 2.78 Å (4 O), In at 2.97 Å (5 O)", "Bader_charge_e": -0.7}], "atoms_within_3.5_Å_of_the_moving_Cl_xyz": "Cl 0.00 0.00 0.00; Zn 0.03 0.32 2.76; O 0.72 -1.45 2.35; Zn 2.40 -1.18 1.13; In 1.73 -0.32 -2.39; O 2.98 -0.35 -0.58; O 0.77 1.49 -2.63; O -2.21 -1.89 1.22; Zn -0.81 -2.48 -1.91; O -0.03 -1.32 -3.10; O 1.95 2.74 -0.43; O -2.72 1.91 0.76; Ga -0.74 -2.58 2.12", "imaginary_wavenumber_cm⁻¹": 114}, "end": {"it_is": "a chloride ion", "its_anions": [{"atom": "Cl", "its_metals_(and_how_many_O_each_has)": "Zn at 2.35 Å (3 O), In at 2.59 Å (4 O)", "Bader_charge_e": -0.65}]}, "end_over_the_start_eV": {"r²SCAN": 0.8, "HSE06": 0.67, "DD-PBE0": 0.65, "HISS": 0.55, "HSE06, relaxed": 0.66}, "barrier_eV": {"r²SCAN": 1.25, "HSE06": 1.14, "DD-PBE0": 1.14, "HISS": 1.09, "HSE06, relaxed": 1.13}, "barrier's_range_across_methods": {"eV": 0.15, "percent_of_their_mean": 13}, "zero-point_change_eV": 0.01, "other_saddles_that_slow_it": [{"over_r²SCAN's_highest_eV": {"r²SCAN": -0.3, "HSE06": -0.25, "DD-PBE0": -0.24, "HISS": -0.18}, "imaginary_wavenumber_cm⁻¹": 64, "zero-point_change_eV": 0.0, "prefactor_THz": {"100 °C": 12.0, "250 °C": 12.0, "400 °C": 13.0}}], "rates": {"100 °C": {"prefactor_THz": 60.0, "log10_of_the_rate_per_second": {"r²SCAN": -3.1, "HSE06": -1.6, "DD-PBE0": -1.6, "HISS": -1.0, "HSE06, relaxed": -1.5}, "range_in_decades": 2.1}, "250 °C": {"prefactor_THz": 74.0, "log10_of_the_rate_per_second": {"r²SCAN": 1.8, "HSE06": 2.9, "DD-PBE0": 2.9, "HISS": 3.3, "HSE06, relaxed": 2.9}, "range_in_decades": 1.4}, "400 °C": {"prefactor_THz": 80.0, "log10_of_the_rate_per_second": {"r²SCAN": 4.5, "HSE06": 5.3, "DD-PBE0": 5.3, "HISS": 5.6, "HSE06, relaxed": 5.4}, "range_in_decades": 1.1}}, "notes": ["Its rates count the other saddle given too, while the barrier and the prefactor beside them are those of r²SCAN's highest alone. A height over it is from single points at both saddles, as the search left them, with spin tested only at a narrow gap. Relaxed HSE06 takes HSE06's."]}], "barriers_of_the_other_hops_that_were_found,_in_r²SCAN_at_the_lower_cutoff_eV": [2.23]}], "note_on_the_runs": "A run of rough relaxations has up to four, with the time of all and the steps of the longest.", "run_times": ["rough r²SCAN relaxations of a search, in our DFT code, 5 runs (174 atoms): 585 to 2,573 s each on 4 vCPUs (AMD EPYC, AMD EPYC 9755, Intel Xeon).", "rough r²SCAN bands, with their saddles and descents, in our DFT code, 8 runs (174 atoms): 364 to 4,174 s each on 4 vCPUs (AMD EPYC, AMD EPYC 9755, Intel Xeon).", "r²SCAN saddle search and single point, in our DFT code (174 atoms): 307 s on 8 vCPUs (AMD EPYC 9755).", "single points in HSE06, DD-PBE0, HISS, with the search for lower states, in our DFT code, 2 runs (174 atoms): 43 to 57 s each on one H100.", "HSE06 saddle search and single point, in our DFT code (174 atoms): 36 s on one H100.", "r²SCAN relaxation and single point, in our DFT code (174 atoms): 268 s on 8 vCPUs (AMD EPYC 9755).", "HSE06 relaxation and single point, in our DFT code (174 atoms): 33 s on one H100.", "the whole cell's rough r²SCAN force constants, by finite differences, in our DFT code, 3 runs (174 atoms): 197 to 208 s each on one H100.", "single points in r²SCAN, HSE06, DD-PBE0, HISS, with the search for lower states, in our DFT code, 2 runs (174 atoms): 43 to 59 s each on one H100."]}